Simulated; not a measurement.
{"series": "Adsorption of water and the alcohols, ROH, on fluorinated anatase TiO₂(001), with 4.7 terminal F per nm²", "what_changes": "the group R", "about": "These values are gathered from the members' own records, and the series may have further members that aren't given here. A pair of members is compared in the methods that have both. The methods disagree on it if two put it in opposite orders, each by more than any stated margin, and it's otherwise too close to tell if one is within that margin. Signs are counted likewise. A percentage is null where the mean size is within the margin. Agreement between methods doesn't show that they're right.", "quantities": [{"quantity": "adsorption energy, in eV", "methods_and_checks": ["Plane-wave PAW DFT, with one adsorbate in a periodic slab's cell. A learned potential proposed the poses, r²SCAN+rVV10 relaxed the best, and the other functionals took its lowest structure, which they relaxed again on metals and left as it was elsewhere, so another form may be lower in them. Each value is for the lowest structure found in which the adsorbate stays whole, counted from the clean slab and the free adsorbate, and is negative for binding. A member that reacted in every start, or in effect in its lowest structure, is missing. Reactions weren't searched for and no barrier was calculated, so a member with no remark on a lower product may be only metastable too. Members can also differ in their cell, as each one's coverage shows, and unlike surfaces in their slab's thickness and in how fully they're ended."], "members": [{"member": "H2O", "note": "0.8 per nm²; O bonded to the surface's Ti at 2.13 Å, hydrogen-bonded; its class is unchecked against measurements", "r²SCAN+rVV10": -1.04, "rev-vdW-DF2": -0.83, "RPBE-D3": -0.66, "HSE06-D3": -0.78, "ωB97M-V": -0.96}, {"member": "MeOH", "note": "0.8 per nm²; O bonded to the surface's Ti at 2.06 Å, hydrogen-bonded; its class is unchecked against measurements", "r²SCAN+rVV10": -1.27, "rev-vdW-DF2": -1.07, "RPBE-D3": -0.85, "HSE06-D3": -1.04, "ωB97M-V": -1.22}, {"member": "EtOH", "note": "0.8 per nm²; O bonded to the surface's Ti at 2.05 Å, hydrogen-bonded; its class is unchecked against measurements", "r²SCAN+rVV10": -1.34, "rev-vdW-DF2": -1.11, "RPBE-D3": -0.91, "HSE06-D3": -1.1, "ωB97M-V": -1.29}], "agreement": {"margin": 0.05, "all methods": {"on_each_member's_sign": {"agree": 3, "disagree": 0}, "on_each_pair's_order": {"agree": 2, "disagree": 0, "too_close_to_tell": 1}}, "rev-vdW-DF2 against r²SCAN+rVV10": {"on_each_member's_sign": {"agree": 3, "disagree": 0}, "on_each_pair's_order": {"agree": 2, "disagree": 0, "too_close_to_tell": 1}, "mean_difference": 0.213, "mean_absolute_difference_as_percent_of_the_mean_size": 17.5, "mean_absolute_difference_in_changes_between_members_as_percent_of_their_mean_size": 10.0}, "RPBE-D3 against r²SCAN+rVV10": {"on_each_member's_sign": {"agree": 3, "disagree": 0}, "on_each_pair's_order": {"agree": 3, "disagree": 0}, "mean_difference": 0.41, "mean_absolute_difference_as_percent_of_the_mean_size": 33.7, "mean_absolute_difference_in_changes_between_members_as_percent_of_their_mean_size": 16.7}, "HSE06-D3 against r²SCAN+rVV10": {"on_each_member's_sign": {"agree": 3, "disagree": 0}, "on_each_pair's_order": {"agree": 3, "disagree": 0}, "mean_difference": 0.243, "mean_absolute_difference_as_percent_of_the_mean_size": 20.0, "mean_absolute_difference_in_changes_between_members_as_percent_of_their_mean_size": 10.0}, "ωB97M-V against r²SCAN+rVV10": {"on_each_member's_sign": {"agree": 3, "disagree": 0}, "on_each_pair's_order": {"agree": 3, "disagree": 0}, "mean_difference": 0.06, "mean_absolute_difference_as_percent_of_the_mean_size": 4.9, "mean_absolute_difference_in_changes_between_members_as_percent_of_their_mean_size": 10.0}}}]}